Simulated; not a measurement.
{"formula": "ThPo2Cl2", "space_group": "C2/m", "property": "plasma frequency and Fermi velocity", "method": {"name": "r²SCAN+rVV10", "program": "The DFT code and BoltzTraP2 26.3.1", "known_error": "In our tests on 28 metals, its plasma frequencies missed the measured ones by 13% in the median and were mostly too high, most of all in the magnets Fe and FeSn, at 1.7 and 2.6 times the measured."}, "notes": ["BoltzTraP2 interpolated the bands from 10665 irreducible k-points. The sums over the Fermi surface are at 300 K, without spin–orbit coupling. The plasma frequency is Drude's, unscreened. All electrons are taken to have one mean free path λ, which isn't calculated. Correlations that make electrons heavier are left out.", "The remaining notes are on the crystal's structure and ground state.", "Nearly all the compounds of Po from which the hull is built are copies of like elements' compounds, so a missing competing phase is likelier than usual."], "caution": "Some of these results are doubtful; see the notes after them.", "structure": {"cell": {"a": 7.214, "b": 14.005, "c": 7.746, "beta": 120.51}, "sites": [["Th", "4g", 0, 0.1539, 0], ["Po", "4i", 0.2416, 0, 0.378], ["Po", "4i", 0.2474, 0, 0.86], ["Cl", "8j", 0.0658, 0.2798, 0.7609]], "relaxed_in": "r²SCAN+rVV10", "starting_structure": "a guess, made by putting other elements into another crystal's structure, with its cell estimated from like compounds, by learned potentials and a fit to DFT's volumes"}, "values": {"plasma_frequency_eV": 3.62, "rms_fermi_velocity_1e5_m_per_s": 8.92, "resistivity_times_mean_free_path_1e-16_ohm_m2": 38.0, "lowest_plasma_frequency_eV": 0.13, "highest_plasma_frequency_eV": 5.55, "resistivity_times_mean_free_path_along_best_axis_1e-16_ohm_m2": 19.5, "resistivity_times_mean_free_path_along_worst_axis_1e-16_ohm_m2": null}, "ground_state": {"method": "r²SCAN+rVV10", "program": "dft", "energy_above_hull_meV_per_atom": 51, "magnetic_order": "none"}, "notes_on_the_results": {"notes": ["The plasma frequency is 5.55 eV at 2° from the normal to the bc plane, 2.91 at 2° from c and 0.13 along b, with a root mean square of 3.62. On their own k-mesh, these sums have 0.21 states per eV and atom at the Fermi level.", "The resistivity times λ is 19.5 × 10⁻¹⁶ Ω m² at 3° from the normal to the bc plane, 36.4 at 3° from c and 15000 along b, with a harmonic mean of 38.0. A product of over 999 isn't given as a value, since it is only rough, and the k-mesh's noise can make it far too low.", "A plasma frequency under 0.2 eV may be mostly the k-mesh's noise.", "The remaining notes are on the crystal's structure and ground state.", "Spin–orbit coupling takes the ground state's density of states at the Fermi level from 0.21 to 0.27 per eV per atom."]}, "run_times": {"this_property": ["r²SCAN+rVV10 single point with band energies, 18 runs (10 atoms, 135 k-points): from 20 s (bands at 205 k-points) to 5.5 min (bands at 1,777 k-points) on 16 vCPUs, summing to 38 min.", "BoltzTraP2, band interpolation and Boltzmann transport, 4 runs (10 atoms, 3 bands): from 3 s (78 irreducible k-points) to 12 s (1,406 irreducible k-points) on 4 vCPUs (AMD EPYC), summing to 23 s.", "BoltzTraP2, band interpolation and Boltzmann transport, 2 runs (10 atoms, 3 bands): 38 s (4,106 irreducible k-points) and 7.2 min (10,665 irreducible k-points) on 32 vCPUs (AMD EPYC).", "Together these used 14 vCPU-hours."]}}